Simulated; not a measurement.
{"series": "Crystals of Ni and Zn", "what_changes": "the composition, and with it the structure", "about": "These values are gathered from the members' own records, and the series may have further members that aren't given here. A pair of members is compared in the methods that have both. The methods disagree on it if two put it in opposite orders, each by more than any stated margin, and it's otherwise too close to tell if one is within that margin. Signs are counted likewise. A percentage is null where the mean size is within the margin. Agreement between methods doesn't show that they're right.", "quantities": [{"quantity": "the static energy of formation from the elements, in eV an atom", "methods_and_checks": ["Plane-wave PAW DFT, with no Hubbard U or spin–orbit coupling. rev-vdW-DF2 made the structures, and the other functionals are single points on those. Each energy had a search for lower electronic states, and is extrapolated to no smearing. optB88-vdW is close kin to rev-vdW-DF2, so their agreement shows little, and RPBE has no dispersion, which leaves layered and molecular crystals strained or unbound. This sort of solid hasn't been checked against measurements here."], "members": [{"member": "NiZn in P4/mmm (123)", "rev-vdW-DF2": -0.26, "r²SCAN+rVV10": -0.254, "optB88-vdW": -0.255, "RPBE": -0.234}, {"member": "Ni2Zn11 in I-43m (217)", "rev-vdW-DF2": -0.149, "r²SCAN+rVV10": -0.171, "optB88-vdW": -0.139, "RPBE": -0.139}], "agreement": {"margin": 0.01, "all methods": {"on_each_member's_sign": {"agree": 2, "disagree": 0}, "on_each_pair's_order": {"agree": 1, "disagree": 0}}, "r²SCAN+rVV10 against rev-vdW-DF2": {"on_each_member's_sign": {"agree": 2, "disagree": 0}, "on_each_pair's_order": {"agree": 1, "disagree": 0}, "mean_difference": -0.008, "mean_absolute_difference_as_percent_of_the_mean_size": 6.8, "mean_absolute_difference_in_changes_between_members_as_percent_of_their_mean_size": 25.2}, "optB88-vdW against rev-vdW-DF2": {"on_each_member's_sign": {"agree": 2, "disagree": 0}, "on_each_pair's_order": {"agree": 1, "disagree": 0}, "mean_difference": 0.0075, "mean_absolute_difference_as_percent_of_the_mean_size": 3.7, "mean_absolute_difference_in_changes_between_members_as_percent_of_their_mean_size": 4.5}, "RPBE against rev-vdW-DF2": {"on_each_member's_sign": {"agree": 2, "disagree": 0}, "on_each_pair's_order": {"agree": 1, "disagree": 0}, "mean_difference": 0.018, "mean_absolute_difference_as_percent_of_the_mean_size": 8.8, "mean_absolute_difference_in_changes_between_members_as_percent_of_their_mean_size": 14.4}}}]}